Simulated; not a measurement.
{"material": "P-4m2 AlGaAs₂(001) [zincblende (100)] on I4₁/amd In₂S₃(001)", "family": "junctions of semiconductors and insulators", "design": {"substrate": "In2S3", "film": "AlGaAs2", "fit": 1}, "method": "One abrupt interface between two stoichiometric slabs in vacuum, at 0 K, with the film strained to the substrate. Indices are on the axes of each space group's standard setting. Each crystal was relaxed beforehand in r²SCAN+rVV10 in VASP. The learned potential PET-MAD ranked its faces and endings, and with D3 chose the arrangement, and but for magnetic metals and some other magnets set the film's thinning and inner displacements and each slab's far face, which DFT holds as they are. r²SCAN+rVV10 in our DFT code (PAW, 480 eV, dipole correction) relaxed up to 6 Å on each side of the interface, and the same atoms of each slab alone, for up to three pairs of endings. The values are those of the pair with the highest work of separation less the cost of its two cuts, which is the potential's less what the bare slabs gain in DFT. Band edges are those of the unstrained bulk crystals in HSE06, plus any spin–orbit shift from r²SCAN in VASP, lined up by the atoms' potentials in each slab's middle, and followed to the interface along any field there.", "check_against_measurements": {"summary": "The valence offsets were compared with published measurements on 103 pairs, whatever face was measured, and the conduction offsets on 40, many of them derived from measured gaps. They were 0.91 and 0.93 eV off (root mean square). Half of the valence offsets were within 0.38 eV, but 19 missed by over 1 eV, and the worst by 3.9 eV. Sorted afterwards, those with a face that is said to be made neutral by a partly filled plane, or with a warning of a field, did no better than predicting no change, and those with a gap of over 6 eV were about 1.2 eV off. The work and the dipole are unchecked. About a fifth of the library was added after this comparison: most of its magnets, ordered alloys and semimetals, every crystal of over 24 atoms, and those with Pr, Nd or a noble gas.", "properties": {"valence offset": {"bar": "missed, with a mean error in a change of 0.92 eV, against a bar of 0.35 and 1.76 for predicting no change", "least_change_taken_as_resolved": "0.95 eV"}, "conduction offset": {"bar": "missed, with a mean error in a change of 0.70 eV, against a bar of 0.35 and 1.42 for predicting no change", "least_change_taken_as_resolved": "0.95 eV"}}}, "warnings": ["Under this face, AlGaAs₂'s ordered cell has planes with unlike shares of Ga and Al, where a random alloy's are alike. So its bare levels and the values belong to this ordering and ending, and needn't be the alloy's.", "Only those faces of In₂S₃ that have small cells were tried, so it may have one of lower energy.", "AlGaAs₂ is a small ordered cell, which stands for a crystal whose mixed atoms are usually disordered. Its gap and band edges may differ from a random one's by a few tenths of an eV.", "Nothing tests how far the two crystals would react in time, or whether this interface could be grown. Other faces, endings or oxygen contents can give very different values."], "caution": "Some of these results are doubtful; see the notes after them.", "substrate": {"formula": "In2S3", "space_group": "I4_1/amd", "lattice_lengths_A": [7.643, 7.643, 32.488], "face": "(001)", "cells_in_the_ending": 1, "outer_planes_before_relaxing": "In₂S₄, In at 1.3 Å, In₂S₄ at 2.8 Å", "on_the_relaxed_bare_face": "each element's outermost atom lies at a depth of 0.0 Å for S and 0.6 Å for In", "hse06_gap_eV": 1.93, "r2scan_rvv10_gap_without_spin_orbit_coupling_eV": 1.45, "spin_orbit_coupling_included": true, "bare_ionisation_energy_eV": 6.75, "bare_electron_affinity_eV": 4.81}, "film": {"formula": "AlGaAs2", "space_group": "P-4m2", "lattice_lengths_A": [3.996, 3.996, 5.672], "face": "(001)", "cells_in_the_ending": 2, "outer_planes_before_relaxing": "Ga, As₂ at 1.4 Å, Al₂ at 2.8 Å", "on_the_relaxed_bare_face": "each element's outermost atom lies at a depth of 0.0 Å for Ga, 0.1 Å for As and 1.7 Å for Al", "note": "The lattice lengths are the unstrained crystal's, and the bare levels the strained film's.", "hse06_gap_eV": 1.75, "r2scan_rvv10_gap_without_spin_orbit_coupling_eV": 1.46, "spin_orbit_coupling_included": true, "bare_ionisation_energy_eV": 4.96, "bare_electron_affinity_eV": 3.21}, "fit": "4 cells of AlGaAs₂(001) on 1 of In₂S₃(001), with [010] along [010], in 58.4 Å² and 124 atoms; the film is strained by −4.4% and −4.4% in the plane and +4.0% along its normal", "values": {"valence_offset_eV": 1.88, "conduction_offset_eV": 1.7, "work_of_separation_J_per_m2": 0.83, "shortest_distance_across_A": 2.46, "interface_dipole_eV": 0.09, "alignment": "staggered (type II), with the lower conduction edge in In₂S₃ and the higher valence edge in AlGaAs₂"}, "standard_errors": {"valence_offset_eV": 0.2, "conduction_offset_eV": 0.2, "interface_dipole_eV": 0.2}, "definitions": {"valence_offset_eV": "The film's valence edge less the substrate's.", "conduction_offset_eV": "The film's conduction edge less the substrate's.", "work_of_separation_J_per_m2": "The energy to part the interface into two relaxed slabs, with the film still strained.", "shortest_distance_across_A": "The shortest distance between an atom of the substrate and one of the film.", "interface_dipole_eV": "How far joining raises the film's levels against the substrate's, from where a common vacuum level puts them.", "standard_errors": "Rough allowances for tied endings, a field in a slab, charge in r²SCAN's bands or a semimetal's gap on the k-mesh. They aren't statistical, and leave out the method's own error."}, "search": ["the learned potential PET-MAD, with D3's dispersion, relaxed 32 placings, and has a work of separation of 0.80 J/m² for this one", "In₂S₃ ends, before relaxing and in one cell of its face, in In₂S₄, In at 1.3 Å, In₂S₄ at 2.8 Å", "AlGaAs₂(001) is made neutral by a partly filled outer plane, and ends, before relaxing and in 2 cells of its face, in Ga, As₂ at 1.4 Å, Al₂ at 2.8 Å", "AlGaAs₂'s indices are on its ordered cell's axes, and its (001) is the (100) face of its parent zincblende"], "other_endings": [], "bonding": "shortest distance across 2.46 Å (Ga–S, the film's atom first); contacts within 1.17 times their covalent radii and 0.7 Å of both atoms' shortest: Ga–S 6.8 per nm² at 2.46–2.62 Å, As–In 3.4 per nm² at 2.64 Å", "structure": {"cell_A": [[7.643, 0.0, 0.0], [0.0, 7.643, 0.0], [0.0, 0.0, 60.48]], "symbols": "S S In In S S In S S In In S S In S S In In S S S S In In S S In S S In In S S In S S In In S S S S In In S S In S S In In S S In S S In In S S Ga As As Al Al As As Ga Ga As As Al Al As As Ga Ga As As Al Al As As Ga Ga As As Al Al As As Ga Ga As As Al Al As As Ga Ga As As Al Al As As Ga Ga As As Al Al As As Ga Ga As As Al Al As As Ga", "substrate_atoms": 60, "positions_from_the_learned_potential_A": [[2.12, 3.82, 7.53], [5.52, 3.82, 7.54], [3.82, 5.73, 8.1], [3.82, 1.91, 8.1], [5.58, 7.64, 7.97], [2.06, 7.64, 7.97], [7.64, 3.82, 8.87], [3.82, 5.84, 10.62], [3.82, 1.8, 10.62], [5.81, 0.0, 10.51], [1.83, 7.64, 10.51], [0.0, 1.9, 10.52], [7.64, 5.74, 10.52], [3.82, 3.82, 12.0], [5.8, 0.0, 13.07], [1.84, 0.0, 13.07], [0.0, 1.76, 13.2], [0.0, 5.88, 13.2], [1.74, 3.82, 13.35], [5.9, 3.82, 13.35], [7.64, 2.08, 15.82], [7.64, 5.56, 15.82], [2.06, 3.82, 15.97], [5.58, 3.82, 15.97], [3.82, 5.66, 16.1], [3.82, 1.98, 16.1], [0.0, 0.0, 17.17], [1.96, 3.82, 18.62], [5.68, 3.82, 18.62], [3.82, 5.73, 18.65], [3.82, 1.91, 18.65], [5.68, 7.64, 18.68], [1.96, 7.64, 18.68], [0.0, 3.82, 20.12], [3.82, 5.8, 21.19], [3.82, 1.84, 21.19], [5.58, 0.0, 21.33], [2.06, 0.0, 21.33], [0.0, 1.74, 21.47], [0.0, 5.9, 21.47], [5.9, 7.64, 23.95], [1.74, 7.64, 23.95], [7.64, 2.06, 24.09], [7.64, 5.58, 24.09], [1.84, 3.82, 24.22], [5.8, 3.82, 24.22], [3.82, 0.01, 25.31], [0.09, 2.01, 26.73], [7.56, 5.64, 26.72], [1.94, 4.0, 26.73], [5.71, 3.64, 26.73], [3.95, 5.67, 26.89], [3.7, 1.97, 26.9], [7.64, 7.64, 28.13], [1.94, 4.05, 29.34], [5.7, 3.6, 29.34], [4.25, 5.64, 29.55], [3.38, 2.0, 29.56], [5.64, 0.2, 29.51], [2.0, 7.44, 29.5], [5.73, 5.73, 52.95], [5.73, 0.36, 52.88], [5.74, 3.47, 52.88], [0.0, 0.0, 51.33], [0.0, 3.82, 51.33], [3.81, 1.91, 49.83], [0.01, 1.91, 49.83], [5.73, 5.74, 48.36], [5.73, 1.92, 48.36], [5.73, 0.01, 46.89], [5.73, 3.83, 46.89], [0.0, 0.0, 45.41], [0.0, 3.83, 45.41], [3.82, 1.92, 43.94], [0.0, 1.92, 43.94], [5.73, 5.74, 42.46], [5.73, 1.92, 42.46], [5.73, 0.01, 40.99], [5.73, 3.83, 40.99], [0.0, 0.0, 39.51], [0.0, 3.83, 39.51], [3.82, 1.92, 38.04], [0.0, 1.92, 38.04], [5.74, 5.74, 36.54], [5.72, 1.91, 36.56], [5.74, 0.02, 35.08], [5.74, 3.81, 35.1], [0.0, 0.01, 33.57], [0.0, 3.83, 33.59], [3.94, 1.93, 32.15], [0.6, 1.93, 32.18], [6.14, 1.92, 31.17], [1.91, 1.91, 52.95], [1.91, 4.18, 52.88], [1.92, 7.29, 52.88], [3.82, 3.82, 51.33], [3.83, 0.0, 51.33], [7.63, 5.73, 49.83], [3.83, 5.73, 49.83], [1.91, 1.92, 48.36], [1.91, 5.74, 48.36], [1.91, 3.83, 46.89], [1.91, 0.01, 46.89], [3.82, 3.83, 45.41], [3.82, 0.0, 45.41], [0.0, 5.74, 43.94], [3.82, 5.74, 43.94], [1.91, 1.92, 42.46], [1.91, 5.74, 42.46], [1.91, 3.83, 40.99], [1.91, 0.01, 40.99], [3.82, 3.83, 39.51], [3.82, 0.0, 39.51], [0.0, 5.74, 38.04], [3.82, 5.74, 38.04], [1.91, 1.91, 36.54], [1.92, 5.74, 36.57], [1.91, 3.84, 35.1], [1.9, 7.63, 35.08], [3.82, 3.83, 33.63], [3.82, 0.01, 33.61], [7.05, 5.72, 32.18], [3.72, 5.73, 32.15], [1.51, 5.74, 31.19]], "relaxed_positions_A": [[2.12, 3.82, 7.53], [5.52, 3.82, 7.54], [3.82, 5.73, 8.1], [3.82, 1.91, 8.1], [5.58, 7.64, 7.97], [2.06, 7.64, 7.97], [7.64, 3.82, 8.87], [3.82, 5.84, 10.62], [3.82, 1.8, 10.62], [5.81, 0.0, 10.51], [1.83, 7.64, 10.51], [0.0, 1.9, 10.52], [7.64, 5.74, 10.52], [3.82, 3.82, 12.0], [5.8, 0.0, 13.07], [1.84, 0.0, 13.07], [0.0, 1.76, 13.2], [0.0, 5.88, 13.2], [1.74, 3.82, 13.35], [5.9, 3.82, 13.35], [7.64, 2.08, 15.82], [7.64, 5.56, 15.82], [2.06, 3.82, 15.97], [5.58, 3.82, 15.97], [3.82, 5.66, 16.1], [3.82, 1.98, 16.1], [0.0, 0.0, 17.17], [1.96, 3.82, 18.62], [5.68, 3.82, 18.62], [3.82, 5.73, 18.65], [3.82, 1.91, 18.65], [5.68, 7.64, 18.68], [1.96, 7.64, 18.68], [0.0, 3.82, 20.12], [3.82, 5.8, 21.19], [3.82, 1.84, 21.19], [5.58, 0.0, 21.33], [2.06, 0.0, 21.33], [0.0, 1.74, 21.47], [0.0, 5.9, 21.47], [5.9, 7.64, 23.95], [1.74, 7.64, 23.95], [7.64, 2.06, 24.09], [7.64, 5.58, 24.09], [1.84, 3.82, 24.22], [5.8, 3.82, 24.22], [3.82, 0.0, 25.34], [0.07, 2.0, 26.72], [7.57, 5.64, 26.72], [1.93, 3.97, 26.75], [5.71, 3.67, 26.75], [3.94, 5.67, 26.88], [3.71, 1.97, 26.89], [7.64, 7.64, 28.15], [1.96, 4.06, 29.34], [5.68, 3.59, 29.33], [4.25, 5.64, 29.59], [3.39, 2.01, 29.59], [5.62, 0.2, 29.5], [2.03, 7.44, 29.5], [5.73, 5.73, 52.98], [5.73, 0.36, 52.91], [5.74, 3.46, 52.91], [-0.0, -0.0, 51.36], [0.0, 3.82, 51.36], [3.81, 1.91, 49.86], [0.01, 1.91, 49.86], [5.73, 5.74, 48.4], [5.73, 1.91, 48.4], [5.73, 0.0, 46.92], [5.73, 3.83, 46.92], [0.0, 0.0, 45.45], [0.0, 3.82, 45.45], [3.82, 1.91, 43.97], [0.0, 1.91, 43.97], [5.73, 5.74, 42.49], [5.73, 1.91, 42.49], [5.73, 0.0, 41.02], [5.73, 3.83, 41.02], [0.0, 0.0, 39.54], [0.0, 3.82, 39.54], [3.82, 1.91, 38.07], [0.0, 1.91, 38.07], [5.74, 5.73, 36.58], [5.73, 1.91, 36.61], [5.75, 0.02, 35.12], [5.75, 3.8, 35.13], [0.0, 0.0, 33.59], [0.0, 3.82, 33.6], [3.92, 1.92, 32.17], [0.64, 1.92, 32.16], [6.15, 1.86, 31.24], [1.91, 1.91, 52.98], [1.91, 4.18, 52.91], [1.91, 7.29, 52.91], [3.82, 3.82, 51.36], [3.83, 0.0, 51.36], [7.63, 5.73, 49.86], [3.83, 5.73, 49.86], [1.91, 1.91, 48.4], [1.91, 5.74, 48.4], [1.91, 3.83, 46.92], [1.91, 0.0, 46.92], [3.82, 3.82, 45.45], [3.82, 0.0, 45.45], [0.0, 5.74, 43.97], [3.82, 5.74, 43.97], [1.91, 1.91, 42.49], [1.91, 5.74, 42.49], [1.91, 3.83, 41.02], [1.91, 0.0, 41.02], [3.82, 3.82, 39.54], [3.82, 0.0, 39.54], [0.0, 5.74, 38.07], [3.82, 5.74, 38.07], [1.91, 1.91, 36.58], [1.92, 5.74, 36.61], [1.89, 3.85, 35.13], [1.9, 7.62, 35.12], [3.82, 3.82, 33.68], [3.82, 0.0, 33.66], [7.01, 5.72, 32.16], [3.73, 5.73, 32.17], [1.5, 5.79, 31.24]], "largest_force_eV_per_A": 0.029}, "notes_on_the_results": {"known_limit": "Our DFT code often warns that a k-mesh, which is shifted off Γ, lacks the crystal's symmetry. For 107 bulk crystals with that warning, the HSE06 gaps were within 0.1 eV of VASP's. Its effect on the slabs is untested. ", "warnings": ["Alone, the slab of AlGaAs₂ has states deep in its gap, as a face that isn't fully reconstructed does. Its bare levels, the dipole and the work may therefore be far from a real surface's, and so may the line-up where the crystals hardly bond.", "In r²SCAN's narrower gaps the two crystals' bands overlap, so charge that passes between them may make the offsets too small.", "Alone, the slab of AlGaAs₂ has rearranged, moving an atom of Ga by 1.2 Å. Its bare levels are that slab's, and the work is measured against it."]}, "run_times": ["structure search with the learned potential PET-MAD and D3 (124 atoms): 221 s on 16 vCPUs (AMD EPYC).", "r²SCAN+rVV10 potentials and edges of a bulk crystal in our DFT code, 2 runs (4 to 40 atoms): 7 to 16 s each on 16 vCPUs (AMD EPYC, Intel Xeon).", "HSE06 band edges of a bulk crystal in our DFT code (40 atoms): 16 s on 60 vCPUs (AMD EPYC).", "HSE06 band edges of a bulk crystal in our DFT code (4 atoms): 9 s on 16 vCPUs (AMD EPYC).", "r²SCAN+rVV10 relaxation of a slab in our DFT code, 3 runs (60 to 124 atoms): 48 to 253 s each on 16 vCPUs (Intel Xeon).", "r²SCAN+rVV10 single point of a slab in our DFT code, 3 runs (60 to 124 atoms): 52 to 231 s each on 16 vCPUs (Intel Xeon)."]}